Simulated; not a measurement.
{"reaction": "Pt(CH3)2(cod) + SiH(CH3)3 → PtH(CH3)(cod) + Si(CH3)4", "what": "Exchange of ligands in the gas: CH3 on Pt changes places with H on the Si of SiH(CH3)3.", "abbreviations": {"cod": "1,5-cyclooctadiene, C8H12"}, "about": "One reaction of two uncharged molecules in the gas. The first is a precursor for atomic layer or chemical vapour deposition, a fragment of one or the product of its earlier exchanges, and the other a co-reactant, etchant, by-product or radical that it may meet. Such reactions run where doses overlap, and are only analogues of those on a surface. The reaction was listed by rule, so the same pair may react faster in another way, and its molecules may never have been made. Each is taken as a monomer, though some, such as BH3 and many of Al's, dimerise. Formulas show which atoms are joined, and no multiple bonds.", "method": {"program": "PySCF 2.15.1, in Gaussian basis sets with density fitting. Elements beyond Kr have scalar-relativistic core potentials, and lighter ones no relativity.", "search": "The learned potential OrbMol-v2 searched each molecule's shapes, conformers and spins. It sought the path from random guesses with the bonds half made, and by drawing the free molecules together, and followed each saddle down on both sides. Isomers of one complex are taken to interconvert freely.", "structures": "The lowest few forms of each molecule and the lowest path's saddles were relaxed in ωB97X-D3(BJ), in def2-TZVP with def2-SVP on C and H. So were that path's intermediates, and the reactants' complex and the deepest one where the potential binds them by over 34 kJ/mol, in one whole spin. That functional also gave the harmonic vibrations (by finite differences), the dipoles, the Mayer bond orders and the Hirshfeld charges, whose free atoms are spherical, spin-restricted Hartree–Fock ones.", "energies": "Single points on those structures in def2-TZVPD, with no counterpoise correction. ωB97M-V is the main method, and each molecule has the spin that is lowest in it. Open shells are unrestricted, and so is a singlet saddle, pair's complex or molecule with a partly filled d shell, where ωB97X-D3(BJ) finds that lower. Those states were tested for stability only in that functional, from which the others start. The d⁰ molecules of Cr, Ru and Os were tested too, unless a doubt says otherwise, but are taken as open shells only where all four functionals prefer that by 8 kJ/mol or more, since exact exchange favours it. Other singlet molecules are restricted and untested. r²SCAN has no exact exchange, and usually puts barriers too low. Spin–orbit coupling is left out, but for the levels of free O, OH and halogen atoms, which are from separate first-order PBE0 runs in our DFT code.", "thermal_terms": "Ideal gases at 1 bar, of rigid rotors with unscaled harmonic vibrations, each in one conformer. The entropy of modes under about 100 cm⁻¹ is damped by Grimme's formula. All the methods share these terms.", "rates": "Transition-state theory from the free reactants over each saddle, with Eckart's tunnelling. That is in series with their meeting, as hard spheres 5 Å across, and with the products' parting, by detailed balance with such a meeting (or for a single product, with its falling apart at kT/h). They're forward rates, in the limit of high pressure, with any complex in a steady state. An error of 10 kJ/mol changes one eightfold at 300 °C. The shared entropies' error can be tenfold too, and isn't in the spread."}, "known_errors": ["Against measurements on small molecules, ωB97M-V missed three of our five marks. Its reaction enthalpies are off by 7 kJ/mol on average (8%) in 27 cases with no transition metal, which passed, and by 20 (24%) in 14 with one, which missed. Its 16 rates of abstraction are off threefold on average, which passed. Its 12 other rates are off twentyfold, and their changes between like cases by 106%, which missed. The worst are its only two of transition metals: Ti(NMe2)4 with NH3 is ten million times too slow, for no known reason, and Fe(CO)4 with H2, which changes spin, 20,000 times too fast. Its 20 activation energies are off by 7 kJ/mol (42%), which missed. In that order CCSD(T), which lacks that Ti case, is off by 6%, 16%, elevenfold, eightfold and 21%. Four more cases have no calculated rate. Nearly all the rates are of silanes and germanes, and none is of Mo, W, Ru, Rh or Ir, nor of an exchange between centres, a silylation, an addition to an oxo or a transfer of O.", "In 47 random cases with a rate, most of them small, a separate search from other random starts gave one over ten times higher in 1 (2%), by 300,000 times, and over ten times lower in 2.", "DFT refines only the potential's lowest saddle for a stage, unless that fails. "], "molecules": {"Pt(CH3)2(cod)": {"spin": "singlet", "reacting_bonds": ["Pt–C 2.06 Å, order 0.93"], "charges_e": ["Pt +0.36"], "dipole_D": 3.82, "symmetry_number": 2}, "SiH(CH3)3": {"spin": "singlet", "reacting_bonds": ["Si–H 1.49 Å, order 0.94"], "charges_e": ["Si +0.36"], "dipole_D": 0.64, "symmetry_number": 3}, "PtH(CH3)(cod)": {"spin": "singlet", "reacting_bonds": ["Pt–H 1.59 Å, order 0.92"], "charges_e": ["Pt +0.27"], "dipole_D": 4.08, "symmetry_number": 1}, "Si(CH3)4": {"spin": "singlet", "reacting_bonds": ["Si–C 1.88 Å, order 1.12"], "charges_e": ["Si +0.39"], "dipole_D": 0.0, "symmetry_number": 12}}, "reaction_enthalpy_at_298_K_kJ_mol": {"ωB97M-V": -43.4, "PW6B95-D3(BJ)": -39.7, "PBE0-D3(BJ)": -42.2, "r²SCAN-D4": -41.1, "range": "3.7 kJ/mol, 9% of their mean size", "signs": "agree"}, "of_which_zero_point_kJ_mol": -0.8, "reaction_entropy_at_298_K_J_mol_K": -1.9, "ωB97M-V_reaction_free_energy_at_1_bar_kJ_mol": {"100 °C": -42.8, "200 °C": -42.8, "300 °C": -42.8, "400 °C": -42.8}, "paths": [{"whole_spin": "singlet", "tries": 192, "path": "The lowest found. A lower one may exist.", "stages": [{"saddle_between": "the reactants' complex and an intermediate that of the reacting bonds has only the old Pt–C and the new Pt–H, by descents on the potential, whose saddle is like this one", "imaginary_mode_cm-1": "80i", "enthalpy_over_the_free_reactants_at_298_K_kJ_mol": {"ωB97M-V": 61.8, "PW6B95-D3(BJ)": 66.5, "PBE0-D3(BJ)": 58.1, "r²SCAN-D4": 65.0, "range": "8.4 kJ/mol, 13% of their mean size", "signs": "agree"}, "of_which_zero_point_kJ_mol": 8.2, "entropy_at_298_K_J_mol_K": -194.2, "parting": ["Pt–C 2.16 Å, order 0.88", "Si–H 1.58 Å, order 0.69"], "forming": ["Pt–H 1.76 Å, order 0.23", "Si–C 3.34 Å, order 0.02"], "other_bonds_between_the_two": ["Pt–Si 2.81 Å, order 0.25"], "charge_on_the_first_reactants_atoms_e": -0.01, "structure_Å": "Pt 0.00 0.00 0.00; C 1.52 0.22 -1.38; H 2.20 -0.64 -1.35; H 2.11 1.13 -1.16; H 1.12 0.32 -2.40; C -0.47 1.98 -0.71; H -0.54 2.05 -1.81; H -1.39 2.42 -0.30; H 0.36 2.64 -0.41; C -1.51 -0.77 1.57; H -2.37 -1.11 1.00; C -1.35 0.60 1.72; H -2.12 1.24 1.27; C -0.43 1.28 2.71; H -0.93 1.35 3.69; H -0.29 2.31 2.35; C 0.95 0.61 2.85; H 0.93 -0.17 3.62; H 1.67 1.36 3.21; C 1.46 0.02 1.54; H 2.37 0.49 1.15; C 1.24 -1.34 1.15; H 2.01 -1.79 0.51; C 0.46 -2.36 1.96; H 1.07 -2.75 2.80; H 0.26 -3.22 1.30; C -0.87 -1.81 2.49; H -0.75 -1.37 3.49; H -1.59 -2.63 2.62; C -2.61 -2.52 -2.10; H -3.48 -2.51 -2.78; H -2.95 -2.90 -1.12; H -1.87 -3.23 -2.50; Si -1.88 -0.79 -1.92; H -0.67 -1.26 -1.04; C -1.25 -0.23 -3.59; H -0.45 -0.90 -3.95; H -2.08 -0.27 -4.32; H -0.86 0.79 -3.57; C -3.27 0.31 -1.34; H -4.11 0.20 -2.04; H -2.98 1.37 -1.31; H -3.65 0.03 -0.34"}, {"saddle_between": "an intermediate that of the reacting bonds has only the old Pt–C and the new Pt–H and the products' complex, by descents on the potential, whose saddle is like this one", "imaginary_mode_cm-1": "128i", "enthalpy_over_the_free_reactants_at_298_K_kJ_mol": {"ωB97M-V": 74.1, "PW6B95-D3(BJ)": 76.1, "PBE0-D3(BJ)": 78.9, "r²SCAN-D4": 86.7, "range": "12.6 kJ/mol, 16% of their mean size", "signs": "agree"}, "of_which_zero_point_kJ_mol": 7.7, "entropy_at_298_K_J_mol_K": -194.0, "parting": ["Pt–C 2.29 Å, order 0.30", "Si–H 3.63 Å, order 0.00"], "forming": ["Pt–H 1.57 Å, order 0.87", "Si–C 2.05 Å, order 0.85"], "other_bonds_between_the_two": ["Pt–Si 2.52 Å, order 0.38"], "charge_on_the_first_reactants_atoms_e": 0.08, "structure_Å": "Pt 0.00 0.00 0.00; C 1.29 0.29 -1.59; H 2.33 0.26 -1.22; H 1.13 1.28 -2.05; H 1.20 -0.47 -2.38; C -0.83 2.11 -0.34; H -0.64 2.74 -1.23; H -1.54 2.60 0.32; H 0.15 2.11 0.19; C -0.76 -1.21 1.73; H -1.38 -1.95 1.20; C -1.32 0.05 1.85; H -2.32 0.17 1.41; C -1.02 1.13 2.87; H -1.83 1.09 3.62; H -1.13 2.11 2.38; C 0.33 1.08 3.60; H 0.36 0.22 4.29; H 0.39 1.98 4.25; C 1.52 1.07 2.68; H 1.91 2.05 2.37; C 2.12 -0.02 2.18; H 2.97 0.15 1.51; C 1.77 -1.47 2.42; H 2.35 -1.84 3.28; H 2.13 -2.03 1.55; C 0.29 -1.83 2.64; H 0.00 -1.64 3.69; H 0.21 -2.93 2.53; C -3.53 1.81 -1.16; H -3.37 2.87 -1.42; H -3.89 1.78 -0.12; H -4.34 1.42 -1.80; Si -1.97 0.77 -1.38; H 0.65 -1.42 -0.14; C -2.68 -0.98 -1.19; H -3.10 -1.16 -0.19; H -3.51 -1.07 -1.91; H -1.94 -1.76 -1.40; C -1.48 0.92 -3.19; H -2.38 0.78 -3.80; H -0.75 0.15 -3.48; H -1.05 1.90 -3.44"}], "lowest_complexes_found": [{"what": "an intermediate that of the reacting bonds has only the old Pt–C and the new Pt–H", "enthalpy_over_the_free_reactants_at_298_K_kJ_mol": {"ωB97M-V": 3.9, "PW6B95-D3(BJ)": 13.9, "PBE0-D3(BJ)": 11.1, "r²SCAN-D4": 12.6, "range": "10.0 kJ/mol, 96% of their mean size", "signs": "agree"}, "entropy_at_298_K_J_mol_K": -191.4, "parting": ["Pt–C 2.16 Å, order 0.86", "Si–H 2.69 Å, order 0.05"], "forming": ["Pt–H 1.61 Å, order 0.76", "Si–C 3.11 Å, order 0.03"], "other_bonds_between_the_two": ["Pt–Si 2.32 Å, order 0.85"], "charge_on_the_first_reactants_atoms_e": 0.11}]}], "rates": {"°C": [100, 200, 300, 400], "log10_rate_constant_cm3_per_molecule_and_s": {"ωB97M-V": [-27.0, -24.7, -23.2, -22.2], "PW6B95-D3(BJ)": [-27.3, -25.0, -23.4, -22.3], "PBE0-D3(BJ)": [-27.7, -25.2, -23.6, -22.5], "r²SCAN-D4": [-28.8, -26.1, -24.3, -23.1], "range": [1.8, 1.4, 1.1, 0.9]}, "ωB97M-V_log10_chance_per_collision": [-17.5, -15.2, -13.8, -12.7], "ωB97M-V_limited_at_300_°C_by": "a saddle", "ωB97M-V_tunnelling_factor_at_the_highest_saddle": [1.0, 1.0, 1.0, 1.0]}, "doubts": ["Some of these results are doubtful; see the notes after them."], "notes_on_the_results": {"doubts": ["On the potential the singlet saddle's descent towards the products stops in a strained form, about 83 kJ/mol over them. The way between the two wasn't sought, so the barrier may be higher."]}, "run_times": ["search over shapes, conformers and spins, with the learned potential OrbMol-v2, 2 runs (26 to 29 atoms): 114 to 180 s each on 16 vCPUs (AMD EPYC, Intel Xeon).", "ωB97X-D3(BJ) relaxations and vibrations, and single points in four functionals, in PySCF, 3 runs (17 to 29 atoms): 282 to 2,460 s each on 8 vCPUs (AMD EPYC).", "search over shapes, conformers and spins, with the learned potential OrbMol-v2, 2 runs (14 to 17 atoms): 17 to 30 s each on 4 vCPUs (AMD EPYC, Intel Xeon).", "ωB97X-D3(BJ) relaxations and vibrations, and single points in four functionals, in PySCF (14 atoms): 213 s on 4 vCPUs (AMD EPYC).", "search for a reaction's path, with the learned potential OrbMol-v2 (43 atoms): 4,672 s on 16 vCPUs (AMD EPYC).", "ωB97X-D3(BJ) saddle search and vibrations, and single points in four functionals, in PySCF, 2 runs (43 atoms): 8,677 to 13,001 s each on 16 vCPUs (AMD EPYC).", "ωB97X-D3(BJ) relaxation of a complex, its vibrations, and single points in four functionals, in PySCF (43 atoms): 11,084 s on 16 vCPUs (AMD EPYC).", "search for a reaction's path, with the learned potential OrbMol-v2 (43 atoms): 1,798 s on 32 vCPUs (Intel Xeon)."]}